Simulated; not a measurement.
{"material": "Fm-3m ZrN(100) on I4₁/amd HfSiO₄(110)", "family": "metals on semiconductors and insulators", "design": {"substrate": "HfSiO4", "film": "ZrN", "fit": 1}, "method": "One abrupt interface between two stoichiometric slabs in vacuum, at 0 K, with the film strained to the substrate. Indices are on the axes of each space group's standard setting. Each crystal was relaxed beforehand in r²SCAN+rVV10 in VASP. The learned potential PET-MAD ranked its faces and endings, and with D3 chose the arrangement, and but for magnetic metals and some other magnets set the film's thinning and inner displacements and each slab's far face, which DFT holds as they are. r²SCAN+rVV10 in our DFT code (PAW, 480 eV, dipole correction) relaxed up to 6 Å on each side of the interface, and the same atoms of each slab alone, for up to three pairs of endings. The values are those of the pair with the highest work of separation less the cost of its two cuts, which is the potential's less what the bare slabs gain in DFT. Band edges are those of the unstrained bulk crystals in HSE06, plus any spin–orbit shift from r²SCAN in VASP, lined up by the atoms' potentials in each slab's middle, and followed to the interface along any field there.", "check_against_measurements": {"summary": "The barriers were compared with published measurements on 249 pairs, whatever face was measured and with a pair's two barriers related by its measured gap, and were 0.45 eV off for electrons and 0.53 for holes (root mean square), with the largest misses on wide gaps. Their differences between two substrates under one metal beat predicting none, though for electrons only narrowly without the gaps of over 5 eV, but those between two metals on one substrate didn't: they were 0.44 eV off against 0.38, though 70% of those measured at 0.2 eV or more had the right sign. The works were compared with those of 62 pairs, mostly from liquid drops on ceramics or glass and then raised by 28% (the median by which the solid metals' calculated surface energies exceed their liquids' measured surface tensions), and were 0.76 J/m² too high on average, most of all on nitrides, SiC and diamond, and their differences were worse than predicting none (1.04 against 0.54 J/m²). The dipole is unchecked. Where two metals' barriers were calculated to differ by 0.65 eV or more, the measured difference was typically a third of that, so a ranking of metals is the calculation's, and may not hold in real contacts. The 25 electron barriers that were calculated at 0.6 eV or less, with 1.5 eV or more for holes, were 0.5 eV too low on average. About a fifth of the library was added after this comparison: most of its magnets, ordered alloys and semimetals, every crystal of over 24 atoms, and those with Pr, Nd or a noble gas. Eleven electron barriers with those metals, seven of them Cr's, were then 0.77 eV off, or 0.43 without Cr on BN, which was 2.2 eV too low. Three more were stopped unfinished.", "properties": {"electron barrier": {"bar": "missed, with an error in a change of substrate of 0.63 eV, against a bar of 0.40 and 1.31 for predicting no change", "least_change_taken_as_resolved": "0.65 eV"}, "hole barrier": {"bar": "missed, with an error in a change of substrate of 0.80 eV, against a bar of 0.40 and 1.71 for predicting no change", "least_change_taken_as_resolved": "0.8 eV"}}, "failed": {"a barrier's change between two metals on one substrate": "an error of 0.44 eV, against a bar of 0.40 and 0.38 for predicting no change", "work of separation": "an error in a change of 1.04 J/m², against a bar of 0.45 and 0.54 for predicting no change"}}, "known_limit": "Against measurements of liquid metals on crystals with a gap, this method's works of separation did worse than predicting no change. They are those of ideal, clean faces, and can be many times the measured ones, above all on diamond, SiC and nitrides.", "warnings": ["Nothing tests how far the two crystals would react in time, or whether this interface could be grown. Other faces, endings or oxygen contents can give very different values."], "caution": "Some of these results are doubtful; see the notes after them.", "substrate": {"formula": "HfSiO4", "space_group": "I4_1/amd", "lattice_lengths_A": [6.557, 6.557, 5.963], "face": "(110)", "cells_in_the_ending": 1, "outer_planes_before_relaxing": "O₂, HfSi at 0.9 Å, O₂ at 1.7 Å, O₂ at 2.3 Å", "on_the_relaxed_bare_face": "each element's outermost atom lies at a depth of 0.0 Å for O, 0.8 Å for Si and 1.0 Å for Hf", "hse06_gap_eV": 7.29, "r2scan_rvv10_gap_without_spin_orbit_coupling_eV": 6.06, "spin_orbit_coupling_included": true, "bare_ionisation_energy_eV": 9.47, "bare_electron_affinity_eV": 2.18}, "film": {"formula": "ZrN", "space_group": "Fm-3m", "lattice_lengths_A": [4.58, 4.58, 4.58], "face": "(100)", "cells_in_the_ending": 1, "outer_planes_before_relaxing": "ZrN, ZrN at 2.3 Å", "on_the_relaxed_bare_face": "each element's outermost atom lies at a depth of 0.0 Å for N and 0.2 Å for Zr", "note": "The lattice lengths are the unstrained crystal's, and the bare levels the strained film's.", "bare_work_function_eV": 2.17}, "fit": "8 cells of ZrN(100) on 3 of HfSiO₄(110), with [010] along [1-10], in 82.9 Å² and 240 atoms; the film is strained by +1.2% and −2.4% in the plane and +0.4% along its normal", "values": {"electron_barrier_eV": 1.86, "hole_barrier_eV": 5.43, "work_of_separation_J_per_m2": 1.12, "shortest_distance_across_A": 2.21, "interface_dipole_eV": -1.87}, "standard_errors": {}, "definitions": {"electron_barrier_eV": "The substrate's conduction edge less the Fermi level.", "hole_barrier_eV": "The Fermi level less the substrate's valence edge.", "work_of_separation_J_per_m2": "The energy to part the interface into two relaxed slabs, with the film still strained.", "shortest_distance_across_A": "The shortest distance between an atom of the substrate and one of the film.", "interface_dipole_eV": "How far joining raises the film's levels against the substrate's, from where a common vacuum level puts them."}, "search": ["the learned potential PET-MAD, with D3's dispersion, relaxed 32 placings, and has a work of separation of 1.25 J/m² for this one", "HfSiO₄ ends, before relaxing and in one cell of its face, in O₂, HfSi at 0.9 Å, O₂ at 1.7 Å, O₂ at 2.3 Å", "ZrN ends, before relaxing and in one cell of its face, in ZrN, ZrN at 2.3 Å"], "other_endings": [], "bonding": "shortest distance across 2.21 Å (Zr–O, the film's atom first); contacts within 1.17 times their covalent radii and 0.7 Å of both atoms' shortest: Zr–O 7.2 per nm² at 2.21–2.66 Å", "structure": {"cell_A": [[-7.8, 5.015, 0.0], [-0.937, -10.03, 0.0], [0.0, 0.0, 46.08]], "symbols": "O O Hf Si O O O O Hf Si O O O O Hf Si O O O O Hf Si O O O O Hf Si O O O O Hf Si O O O O Hf Si O O O O Hf Si O O O O Hf Si O O O O Hf Si O O O O Hf Si O O O O Hf Si O O O O Hf Si O O O O Hf Si O O O O Hf Si O O O O Hf Si O O O O Hf Si O O O O Hf Si O O O O Hf Si O O O O Hf Si O O O O Hf Si O O O O Hf Si O O O O Hf Si O O O O Hf Si O O Zr N Zr N Zr N Zr N Zr N Zr N Zr N Zr N Zr N Zr N Zr N Zr N Zr N Zr N Zr N Zr N Zr N Zr N Zr N Zr N Zr N Zr N Zr N Zr N Zr N Zr N Zr N Zr N Zr N Zr N Zr N Zr N Zr N Zr N Zr N Zr N Zr N Zr N Zr N Zr N Zr N Zr N Zr N Zr N Zr N Zr N Zr N Zr N", "substrate_atoms": 144, "positions_from_the_learned_potential_A": [[-6.86, 1.08, 6.98], [-4.15, -1.09, 6.96], [-0.47, -5.02, 8.02], [-6.66, 2.51, 7.76], [-8.0, 2.21, 8.71], [-3.03, -2.2, 8.73], [-1.91, -4.59, 9.41], [-1.33, -0.42, 9.42], [-1.61, -2.51, 10.23], [-5.51, 0.0, 10.26], [-3.36, -3.65, 11.12], [-7.66, 3.65, 11.11], [-2.62, -1.36, 11.71], [-0.6, -3.65, 11.71], [-6.66, 2.51, 12.57], [-0.47, -5.02, 12.57], [-4.06, -0.44, 13.43], [-6.96, 0.44, 13.43], [-0.31, -2.07, 14.03], [-2.92, -2.95, 14.03], [-5.51, -0.0, 14.89], [-1.61, -2.51, 14.89], [-1.75, -1.14, 15.75], [-1.47, -3.88, 15.75], [-6.52, 1.14, 16.35], [-4.51, -1.14, 16.35], [-0.47, -5.02, 17.21], [-6.66, 2.51, 17.21], [-7.96, 2.07, 18.07], [-3.06, -2.07, 18.07], [-1.92, -4.57, 18.67], [-1.3, -0.44, 18.67], [-1.61, -2.51, 19.53], [-5.51, -0.0, 19.53], [-3.36, -3.69, 20.47], [-7.68, 3.67, 20.42], [-2.64, -1.4, 21.06], [-0.53, -3.66, 20.97], [-6.72, 2.59, 21.78], [-8.14, 0.01, 21.83], [-4.08, -0.44, 22.79], [-6.88, 0.57, 22.77], [-0.33, -2.1, 23.25], [-2.94, -2.87, 23.48], [-3.05, -5.04, 23.98], [-1.49, -2.65, 24.25], [-1.25, -1.46, 25.34], [-1.44, -4.13, 24.9], [-2.28, -8.95, 6.98], [-6.44, 3.93, 6.96], [-2.76, -0.0, 8.02], [-2.08, -7.52, 7.76], [-3.43, -7.82, 8.71], [-5.32, 2.81, 8.73], [-4.19, 0.43, 9.41], [-4.55, -5.44, 9.42], [-4.84, -7.52, 10.23], [-0.94, -10.03, 10.26], [-5.64, 1.36, 11.12], [-3.09, -6.38, 11.11], [-5.84, -6.38, 11.71], [-2.89, 1.36, 11.71], [-2.08, -7.52, 12.57], [-2.76, -0.0, 12.57], [-7.28, -5.46, 13.43], [-1.45, 0.44, 13.43], [-3.53, -7.08, 14.03], [-5.2, 2.07, 14.03], [-0.0, 0.0, 14.89], [-4.84, -7.52, 14.89], [-4.98, -6.15, 15.75], [-3.76, 1.14, 15.75], [-1.94, -8.89, 16.35], [-6.8, 3.88, 16.35], [-2.76, 0.0, 17.21], [-2.08, -7.52, 17.21], [-3.38, -7.96, 18.07], [-5.35, 2.95, 18.07], [-4.21, 0.44, 18.67], [-4.53, -5.46, 18.67], [-4.84, -7.52, 19.53], [-0.0, 0.0, 19.53], [-5.64, 1.36, 20.43], [-3.08, -6.38, 20.4], [-5.85, -6.4, 21.16], [-2.89, 1.34, 21.01], [-2.06, -7.54, 21.8], [-2.79, -0.02, 21.88], [-7.28, -5.49, 22.91], [-1.47, 0.38, 22.72], [-3.47, -7.14, 23.3], [-4.37, 1.48, 24.75], [-5.57, -0.12, 24.23], [-3.85, -7.8, 24.77], [-3.73, -6.27, 25.46], [-2.64, -8.78, 25.28], [-4.57, -3.94, 6.98], [-1.86, -6.1, 6.96], [-5.98, -5.02, 8.02], [-4.37, -2.51, 7.76], [-5.72, -2.8, 8.71], [-0.75, -7.22, 8.73], [-7.42, -4.59, 9.41], [-6.84, -0.42, 9.42], [-7.13, -2.51, 10.23], [-3.23, -5.01, 10.26], [-1.07, -8.67, 11.12], [-5.38, -1.36, 11.11], [-8.13, -1.36, 11.71], [-6.12, -3.65, 11.71], [-4.37, -2.51, 12.57], [-5.98, -5.02, 12.57], [-1.77, -5.46, 13.43], [-4.68, -4.57, 13.43], [-5.82, -2.07, 14.03], [-8.43, -2.95, 14.03], [-3.22, -5.02, 14.89], [-7.12, -2.51, 14.89], [-7.26, -1.14, 15.75], [-6.99, -3.88, 15.75], [-4.23, -3.88, 16.35], [-2.22, -6.15, 16.35], [-5.98, -5.02, 17.21], [-4.37, -2.51, 17.21], [-5.67, -2.95, 18.07], [-0.78, -7.08, 18.07], [-7.43, -4.57, 18.67], [-6.82, -0.44, 18.67], [-7.12, -2.51, 19.53], [-3.22, -5.02, 19.53], [-1.06, -8.69, 20.42], [-5.37, -1.35, 20.44], [-8.01, -1.38, 21.04], [-6.13, -3.66, 21.13], [-4.38, -2.51, 21.89], [-6.0, -5.02, 22.01], [-1.7, -5.45, 22.59], [-4.7, -4.58, 22.87], [-5.82, -2.15, 23.55], [-8.46, -2.91, 23.32], [-0.19, 0.08, 24.28], [-7.26, -2.46, 24.33], [-7.35, -1.02, 25.06], [-7.39, -3.78, 25.28], [-5.33, -4.64, 38.91], [-7.28, -3.38, 39.12], [-4.12, -2.76, 36.72], [-5.33, -4.64, 36.75], [-5.33, -4.64, 34.44], [-3.38, -5.89, 34.44], [-4.12, -2.76, 32.14], [-5.33, -4.64, 32.14], [-5.33, -4.64, 29.87], [-4.12, -2.75, 29.83], [-4.14, -2.74, 27.69], [-5.32, -4.64, 27.52], [-7.55, 4.77, 38.91], [-1.7, 1.01, 39.12], [-7.28, -3.38, 36.72], [-7.55, 4.77, 36.75], [-7.55, 4.77, 34.44], [-5.6, 3.51, 34.44], [-7.28, -3.38, 32.14], [-7.55, 4.77, 32.14], [-7.56, 4.77, 29.85], [-7.28, -3.38, 29.82], [-7.26, -3.43, 27.55], [-7.55, 4.76, 27.51], [-1.43, -7.14, 38.91], [-3.38, -5.89, 39.12], [-8.02, -0.25, 36.72], [-1.43, -7.14, 36.75], [-1.43, -7.14, 34.44], [-7.28, -3.38, 34.44], [-8.02, -0.25, 32.14], [-1.43, -7.14, 32.14], [-1.41, -7.13, 29.83], [-8.01, -0.25, 29.71], [-7.95, -0.29, 27.35], [-1.4, -7.12, 27.54], [-3.65, 2.26, 38.91], [-5.6, 3.51, 39.12], [-3.38, -5.89, 36.72], [-3.65, 2.26, 36.75], [-3.65, 2.26, 34.44], [-1.7, 1.01, 34.44], [-3.38, -5.89, 32.14], [-3.65, 2.26, 32.14], [-3.64, 2.25, 29.87], [-3.37, -5.89, 29.84], [-3.4, -5.88, 27.62], [-3.64, 2.25, 27.59], [-6.81, 1.63, 38.91], [-0.96, -2.13, 39.12], [-5.6, 3.51, 36.72], [-6.81, 1.63, 36.75], [-6.81, 1.63, 34.44], [-4.86, 0.38, 34.44], [-5.6, 3.51, 32.14], [-6.81, 1.63, 32.14], [-6.83, 1.62, 29.81], [-5.6, 3.51, 29.84], [-5.6, 3.51, 27.69], [-6.83, 1.65, 27.44], [-2.91, -0.87, 38.91], [-4.86, 0.38, 39.12], [-1.7, 1.0, 36.72], [-2.91, -0.88, 36.75], [-2.91, -0.88, 34.44], [-0.96, -2.13, 34.44], [-1.7, 1.01, 32.14], [-2.91, -0.88, 32.14], [-2.91, -0.86, 29.86], [-1.69, 1.01, 29.83], [-1.69, 1.02, 27.58], [-2.93, -0.85, 27.56], [-6.07, -1.5, 38.91], [-8.02, -0.25, 39.12], [-4.86, 0.38, 36.72], [-6.07, -1.5, 36.75], [-6.07, -1.5, 34.44], [-4.12, -2.76, 34.44], [-4.86, 0.38, 32.14], [-6.07, -1.5, 32.14], [-6.09, -1.49, 29.84], [-4.87, 0.37, 29.79], [-4.83, 0.41, 27.55], [-6.06, -1.54, 27.56], [-2.17, -4.01, 38.91], [-4.12, -2.75, 39.12], [-0.96, -2.13, 36.72], [-2.17, -4.01, 36.75], [-2.17, -4.01, 34.44], [-8.02, -0.25, 34.44], [-0.96, -2.13, 32.14], [-2.17, -4.01, 32.14], [-2.15, -4.02, 29.84], [-0.96, -2.12, 29.8], [-0.99, -2.1, 27.54], [-2.2, -4.0, 27.56]], "relaxed_positions_A": [[-6.86, 1.08, 6.98], [-4.15, -1.09, 6.96], [-0.47, -5.02, 8.02], [-6.66, 2.51, 7.76], [-8.0, 2.21, 8.71], [-3.03, -2.2, 8.73], [-1.91, -4.59, 9.41], [-1.33, -0.42, 9.42], [-1.61, -2.51, 10.23], [-5.51, 0.0, 10.26], [-3.36, -3.65, 11.12], [-7.66, 3.65, 11.11], [-2.62, -1.36, 11.71], [-0.6, -3.65, 11.71], [-6.66, 2.51, 12.57], [-0.47, -5.02, 12.57], [-4.06, -0.44, 13.43], [-6.96, 0.44, 13.43], [-0.31, -2.07, 14.03], [-2.92, -2.95, 14.03], [-5.51, 0.0, 14.89], [-1.61, -2.51, 14.89], [-1.75, -1.14, 15.75], [-1.47, -3.88, 15.75], [-6.52, 1.14, 16.35], [-4.51, -1.14, 16.35], [-0.47, -5.02, 17.21], [-6.66, 2.51, 17.21], [-7.96, 2.07, 18.07], [-3.06, -2.07, 18.07], [-1.92, -4.57, 18.67], [-1.3, -0.44, 18.67], [-1.61, -2.51, 19.53], [-5.51, 0.0, 19.53], [-3.37, -3.67, 20.44], [-7.66, 3.67, 20.39], [-2.63, -1.39, 21.04], [-0.55, -3.69, 20.84], [-6.67, 2.46, 21.88], [-8.25, -0.01, 21.71], [-4.05, -0.33, 22.74], [-6.97, 0.39, 22.59], [-0.43, -2.19, 23.07], [-3.01, -2.79, 23.51], [-3.08, -4.98, 23.95], [-1.49, -2.6, 24.19], [-1.1, -1.41, 25.26], [-1.49, -4.09, 24.85], [-2.28, -8.95, 6.98], [-6.44, 3.93, 6.96], [-2.76, -0.0, 8.02], [-2.08, -7.52, 7.76], [-3.43, -7.82, 8.71], [-5.32, 2.81, 8.73], [-4.19, 0.43, 9.41], [-4.55, -5.44, 9.42], [-4.84, -7.52, 10.23], [-0.94, -10.03, 10.26], [-5.64, 1.36, 11.12], [-3.09, -6.38, 11.11], [-5.84, -6.38, 11.71], [-2.89, 1.36, 11.71], [-2.08, -7.52, 12.57], [-2.76, 0.0, 12.57], [-7.28, -5.46, 13.43], [-1.45, 0.44, 13.43], [-3.53, -7.08, 14.03], [-5.2, 2.07, 14.03], [0.0, 0.0, 14.89], [-4.84, -7.52, 14.89], [-4.98, -6.15, 15.75], [-3.76, 1.14, 15.75], [-1.94, -8.89, 16.35], [-6.8, 3.88, 16.35], [-2.76, 0.0, 17.21], [-2.08, -7.52, 17.21], [-3.38, -7.96, 18.07], [-5.35, 2.95, 18.07], [-4.21, 0.44, 18.67], [-4.53, -5.46, 18.67], [-4.84, -7.52, 19.53], [0.0, 0.0, 19.53], [-5.62, 1.37, 20.38], [-3.1, -6.4, 20.36], [-5.84, -6.39, 21.12], [-2.84, 1.34, 20.96], [-2.07, -7.53, 21.79], [-2.72, 0.0, 21.86], [-7.3, -5.39, 22.9], [-1.4, 0.43, 22.73], [-3.48, -7.16, 23.32], [-4.15, 1.39, 25.08], [-5.49, 0.28, 24.04], [-3.73, -7.75, 24.83], [-3.65, -6.21, 25.48], [-2.46, -8.67, 25.31], [-4.57, -3.94, 6.98], [-1.86, -6.1, 6.96], [-5.98, -5.02, 8.02], [-4.37, -2.51, 7.76], [-5.72, -2.8, 8.71], [-0.75, -7.22, 8.73], [-7.42, -4.59, 9.41], [-6.84, -0.42, 9.42], [-7.13, -2.51, 10.23], [-3.23, -5.01, 10.26], [-1.07, -8.67, 11.12], [-5.38, -1.36, 11.11], [-8.13, -1.36, 11.71], [-6.12, -3.65, 11.71], [-4.37, -2.51, 12.57], [-5.98, -5.02, 12.57], [-1.77, -5.46, 13.43], [-4.68, -4.57, 13.43], [-5.82, -2.07, 14.03], [-8.43, -2.95, 14.03], [-3.22, -5.02, 14.89], [-7.12, -2.51, 14.89], [-7.26, -1.14, 15.75], [-6.99, -3.88, 15.75], [-4.23, -3.88, 16.35], [-2.22, -6.15, 16.35], [-5.98, -5.02, 17.21], [-4.37, -2.51, 17.21], [-5.67, -2.95, 18.07], [-0.78, -7.08, 18.07], [-7.43, -4.57, 18.67], [-6.82, -0.44, 18.67], [-7.12, -2.51, 19.53], [-3.22, -5.02, 19.53], [-1.07, -8.67, 20.38], [-5.38, -1.36, 20.41], [-8.14, -1.39, 20.91], [-6.14, -3.66, 21.05], [-4.42, -2.47, 21.92], [-6.03, -5.01, 21.96], [-1.82, -5.41, 22.49], [-4.72, -4.53, 22.82], [-5.85, -2.03, 23.36], [-8.46, -2.74, 23.34], [-0.06, 0.23, 24.29], [-7.18, -2.24, 24.28], [-7.18, -0.82, 25.08], [-7.26, -3.58, 25.25], [-5.12, -4.55, 38.86], [-7.07, -3.29, 39.07], [-3.91, -2.67, 36.67], [-5.12, -4.55, 36.7], [-5.12, -4.55, 34.39], [-3.17, -5.8, 34.39], [-3.91, -2.67, 32.09], [-5.12, -4.55, 32.09], [-5.13, -4.54, 29.85], [-3.91, -2.67, 29.75], [-3.93, -2.66, 27.63], [-5.12, -4.55, 27.52], [-7.34, 4.86, 38.86], [-1.49, 1.1, 39.07], [-7.07, -3.3, 36.67], [-7.34, 4.85, 36.7], [-7.34, 4.85, 34.39], [-5.39, 3.6, 34.39], [-7.07, -3.3, 32.09], [-7.34, 4.85, 32.09], [-7.35, 4.85, 29.82], [-7.07, -3.3, 29.74], [-7.05, -3.32, 27.5], [-7.35, 4.85, 27.47], [-1.22, -7.06, 38.86], [-3.17, -5.8, 39.07], [-7.81, -0.16, 36.67], [-1.22, -7.06, 36.7], [-1.22, -7.06, 34.39], [-7.07, -3.3, 34.39], [-7.81, -0.16, 32.09], [-1.22, -7.06, 32.09], [-1.19, -7.04, 29.83], [-7.8, -0.16, 29.65], [-7.78, -0.19, 27.34], [-1.21, -7.04, 27.54], [-3.44, 2.35, 38.86], [-5.39, 3.6, 39.07], [-3.17, -5.8, 36.67], [-3.44, 2.35, 36.7], [-3.44, 2.35, 34.39], [-1.49, 1.09, 34.39], [-3.17, -5.8, 32.09], [-3.44, 2.35, 32.09], [-3.43, 2.34, 29.86], [-3.17, -5.8, 29.78], [-3.19, -5.78, 27.59], [-3.43, 2.34, 27.63], [-6.6, 1.72, 38.86], [-0.75, -2.04, 39.07], [-5.39, 3.6, 36.67], [-6.6, 1.72, 36.7], [-6.6, 1.72, 34.39], [-4.65, 0.47, 34.39], [-5.39, 3.6, 32.09], [-6.6, 1.72, 32.09], [-6.62, 1.71, 29.81], [-5.39, 3.59, 29.76], [-5.39, 3.6, 27.62], [-6.6, 1.71, 27.43], [-2.7, -0.79, 38.86], [-4.65, 0.47, 39.07], [-1.49, 1.09, 36.67], [-2.7, -0.79, 36.7], [-2.7, -0.79, 34.39], [-0.75, -2.04, 34.39], [-1.49, 1.09, 32.09], [-2.7, -0.79, 32.09], [-2.69, -0.78, 29.85], [-1.48, 1.11, 29.77], [-1.47, 1.1, 27.57], [-2.72, -0.77, 27.57], [-5.86, -1.41, 38.86], [-7.81, -0.16, 39.07], [-4.65, 0.47, 36.67], [-5.86, -1.41, 36.7], [-5.86, -1.41, 34.39], [-3.91, -2.67, 34.39], [-4.65, 0.47, 32.09], [-5.86, -1.41, 32.09], [-5.89, -1.39, 29.82], [-4.65, 0.47, 29.73], [-4.6, 0.48, 27.53], [-5.84, -1.43, 27.54], [-1.96, -3.92, 38.86], [-3.91, -2.67, 39.07], [-0.75, -2.04, 36.67], [-1.96, -3.92, 36.7], [-1.96, -3.92, 34.39], [-7.81, -0.16, 34.39], [-0.75, -2.04, 32.09], [-1.96, -3.92, 32.09], [-1.92, -3.93, 29.83], [-0.75, -2.04, 29.71], [-0.78, -2.02, 27.48], [-1.97, -3.91, 27.56]], "largest_force_eV_per_A": 0.057}, "notes_on_the_results": {"warnings": ["The joined cell has rearranged, moving an atom of O in HfSiO₄ by 2.3 Å, and another search could end elsewhere."]}, "run_times": ["structure search with the learned potential PET-MAD and D3 (240 atoms): 698 s on 16 vCPUs (AMD EPYC).", "r²SCAN+rVV10 potentials and edges of a bulk crystal in our DFT code (12 atoms): 7 s on 16 vCPUs (AMD EPYC).", "HSE06 band edges of a bulk crystal in our DFT code (12 atoms): 29 s on 16 vCPUs (Intel Xeon).", "r²SCAN+rVV10 relaxation of a slab in our DFT code, 4 runs (96 to 240 atoms): 92 to 1,880 s each on 16 vCPUs (AMD EPYC).", "r²SCAN+rVV10 single point of a slab in our DFT code (240 atoms): 278 s on 60 vCPUs (AMD EPYC).", "r²SCAN+rVV10 single point of a slab in our DFT code, 2 runs (96 to 144 atoms): 375 to 591 s each on 16 vCPUs (Intel Xeon)."]}